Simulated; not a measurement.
{"reaction": "Rh(Me-amd)(CO) + H2 → RhH2(Me-amd)(CO)", "what": "Oxidative addition in the gas: the metal inserts into the H–H bond of H2.", "abbreviations": {"Me-amd": "N,N'-dimethylacetamidinate, C4H9N2"}, "about": "One reaction of two uncharged molecules in the gas. The first is a precursor for atomic layer or chemical vapour deposition, a fragment of one or the product of its earlier exchanges, and the other a co-reactant, etchant, by-product or radical that it may meet. Such reactions run where doses overlap, and are only analogues of those on a surface. The reaction was listed by rule, so the same pair may react faster in another way, and its molecules may never have been made. Each is taken as a monomer, though some, such as BH3 and many of Al's, dimerise. Formulas show which atoms are joined, and no multiple bonds.", "method": {"program": "PySCF 2.15.1, in Gaussian basis sets with density fitting. Elements beyond Kr have scalar-relativistic core potentials, and lighter ones no relativity.", "search": "The learned potential OrbMol-v2 searched each molecule's shapes, conformers and spins. It sought the path from random guesses with the bonds half made, and by drawing the free molecules together, and followed each saddle down on both sides. Isomers of one complex are taken to interconvert freely.", "structures": "The lowest few forms of each molecule and the lowest path's saddles were relaxed in ωB97X-D3(BJ), in def2-TZVP with def2-SVP on C and H. So were that path's intermediates, and the reactants' complex and the deepest one where the potential binds them by over 34 kJ/mol, in one whole spin. That functional also gave the harmonic vibrations (by finite differences), the dipoles, the Mayer bond orders and the Hirshfeld charges, whose free atoms are spherical, spin-restricted Hartree–Fock ones."}, "no_result": "No minimum was found in which RhH2(Me-amd)(CO) stays as it's written. In ωB97X-D3(BJ) its one start relaxed to a form in which a new H–H bond has formed. So no path was sought.", "run_times": ["search over shapes, conformers and spins, with the learned potential OrbMol-v2, 3 runs (2 to 20 atoms): 12 to 175 s each on 4 vCPUs (AMD EPYC, Intel Xeon).", "ωB97X-D3(BJ) relaxations and vibrations, and single points in four functionals, in PySCF, 2 runs (18 to 20 atoms): 575 to 2,462 s each on 8 vCPUs (AMD EPYC).", "ωB97X-D3(BJ) relaxations and vibrations, and single points in four functionals, in PySCF (2 atoms): 8 s on 4 vCPUs (AMD EPYC)."]}